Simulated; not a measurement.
{"material": "F-43m BAs(110) on Fm-3m MgS(100)", "family": "junctions of semiconductors and insulators", "design": {"substrate": "MgS", "film": "BAs", "fit": 1}, "method": "One abrupt interface between two stoichiometric slabs in vacuum, at 0 K, with the film strained to the substrate. Indices are on the axes of each space group's standard setting. Each crystal was relaxed beforehand in r²SCAN+rVV10 in VASP. The learned potential PET-MAD ranked its faces and endings, and with D3 chose the arrangement, and but for magnetic metals and some other magnets set the film's thinning and inner displacements and each slab's far face, which DFT holds as they are. r²SCAN+rVV10 in our DFT code (PAW, 480 eV, dipole correction) relaxed up to 6 Å on each side of the interface, and the same atoms of each slab alone, for up to three pairs of endings. The values are those of the pair with the highest work of separation less the cost of its two cuts, which is the potential's less what the bare slabs gain in DFT. Band edges are those of the unstrained bulk crystals in HSE06, plus any spin–orbit shift from r²SCAN in VASP, lined up by the atoms' potentials in each slab's middle, and followed to the interface along any field there.", "check_against_measurements": {"summary": "The valence offsets were compared with published measurements on 103 pairs, whatever face was measured, and the conduction offsets on 40, many of them derived from measured gaps. They were 0.91 and 0.93 eV off (root mean square). Half of the valence offsets were within 0.38 eV, but 19 missed by over 1 eV, and the worst by 3.9 eV. Sorted afterwards, those with a face that is said to be made neutral by a partly filled plane, or with a warning of a field, did no better than predicting no change, and those with a gap of over 6 eV were about 1.2 eV off. The work and the dipole are unchecked. About a fifth of the library was added after this comparison: most of its magnets, ordered alloys and semimetals, every crystal of over 24 atoms, and those with Pr, Nd or a noble gas.", "properties": {"valence offset": {"bar": "missed, with a mean error in a change of 0.92 eV, against a bar of 0.35 and 1.76 for predicting no change", "least_change_taken_as_resolved": "0.95 eV"}, "conduction offset": {"bar": "missed, with a mean error in a change of 0.70 eV, against a bar of 0.35 and 1.42 for predicting no change", "least_change_taken_as_resolved": "0.95 eV"}}}, "known_limit": "Our DFT code often warns that a k-mesh, which is shifted off Γ, lacks the crystal's symmetry. For 107 bulk crystals with that warning, the HSE06 gaps were within 0.1 eV of VASP's. Its effect on the slabs is untested.", "warnings": ["Nothing tests how far the two crystals would react in time, or whether this interface could be grown. Other faces, endings or oxygen contents can give very different values."], "substrate": {"formula": "MgS", "space_group": "Fm-3m", "lattice_lengths_A": [5.18, 5.18, 5.18], "face": "(100)", "cells_in_the_ending": 1, "outer_planes_before_relaxing": "MgS, MgS at 2.6 Å", "on_the_relaxed_bare_face": "each element's outermost atom lies at a depth of 0.0 Å for S and 0.2 Å for Mg", "hse06_gap_eV": 3.83, "r2scan_rvv10_gap_without_spin_orbit_coupling_eV": 3.46, "spin_orbit_coupling_included": false, "bare_ionisation_energy_eV": 5.99, "bare_electron_affinity_eV": 2.16}, "film": {"formula": "BAs", "space_group": "F-43m", "lattice_lengths_A": [4.78, 4.78, 4.78], "face": "(110)", "cells_in_the_ending": 1, "outer_planes_before_relaxing": "BAs, BAs at 1.7 Å", "on_the_relaxed_bare_face": "each element's outermost atom lies at a depth of 0.0 Å for As and 0.5 Å for B", "note": "The lattice lengths are the unstrained crystal's, and the bare levels the strained film's.", "hse06_gap_eV": 1.75, "r2scan_rvv10_gap_without_spin_orbit_coupling_eV": 1.34, "spin_orbit_coupling_included": true, "bare_ionisation_energy_eV": 5.44, "bare_electron_affinity_eV": 3.68}, "fit": "5 cells of BAs(110) on 6 of MgS(100), with [1-11] along [01-3], in 80.5 Å² and 224 atoms; the film is strained by +2.8% and −3.1% in the plane and −0.3% along its normal", "values": {"valence_offset_eV": 1.38, "conduction_offset_eV": -0.7, "work_of_separation_J_per_m2": 0.28, "shortest_distance_across_A": 2.02, "interface_dipole_eV": 0.83, "alignment": "straddling (type I), with the lower conduction edge in BAs and the higher valence edge in BAs"}, "standard_errors": {}, "definitions": {"valence_offset_eV": "The film's valence edge less the substrate's.", "conduction_offset_eV": "The film's conduction edge less the substrate's.", "work_of_separation_J_per_m2": "The energy to part the interface into two relaxed slabs, with the film still strained.", "shortest_distance_across_A": "The shortest distance between an atom of the substrate and one of the film.", "interface_dipole_eV": "How far joining raises the film's levels against the substrate's, from where a common vacuum level puts them."}, "search": ["the learned potential PET-MAD, with D3's dispersion, relaxed 32 placings, and has a work of separation of 0.33 J/m² for this one", "MgS ends, before relaxing and in one cell of its face, in MgS, MgS at 2.6 Å", "BAs ends, before relaxing and in one cell of its face, in BAs, BAs at 1.7 Å"], "other_endings": [], "bonding": "shortest distance across 2.02 Å (B–S, the film's atom first); contacts within 1.17 times their covalent radii and 0.7 Å of both atoms' shortest: B–S 1.2 per nm² at 2.02 Å, As–Mg 3.7 per nm² at 2.92–3.00 Å", "structure": {"cell_A": [[3.663, 7.326, 0.0], [-7.326, 7.326, 0.0], [0.0, 0.0, 53.76]], "symbols": "Mg S Mg S Mg S Mg S Mg S Mg S Mg S Mg S Mg S Mg S Mg S Mg S Mg S Mg S Mg S Mg S Mg S Mg S Mg S Mg S Mg S Mg S Mg S Mg S Mg S Mg S Mg S Mg S Mg S Mg S Mg S Mg S Mg S Mg S Mg S Mg S Mg S Mg S Mg S Mg S Mg S Mg S B As B As B As B As B As B As B As B As B As B As B As B As B As B As B As B As B As B As B As B As B As B As B As B As B As B As B As B As B As B As B As B As B As B As B As B As B As B As B As B As B As B As B As B As B As B As B As B As B As B As B As B As B As B As B As B As B As B As B As B As B As B As B As B As B As B As B As B As B As B As", "substrate_atoms": 84, "positions_from_the_learned_potential_A": [[-0.0, 7.32, 6.72], [-1.83, 5.49, 6.54], [-1.83, 5.49, 9.15], [-3.66, 7.32, 9.23], [-0.0, 10.99, 11.8], [-1.83, 5.49, 11.8], [-1.83, 5.49, 14.39], [-0.0, 3.66, 14.39], [-0.0, 10.99, 16.98], [-1.83, 5.49, 16.98], [-1.83, 5.5, 19.61], [-3.64, 3.67, 19.52], [0.0, 10.95, 22.04], [-1.82, 5.54, 22.18], [-0.0, 10.99, 6.72], [-1.83, 9.15, 6.54], [-1.83, 9.16, 9.15], [-3.66, 10.99, 9.23], [-3.66, 7.33, 11.8], [-1.83, 9.16, 11.8], [-1.83, 9.16, 14.39], [-0.0, 7.33, 14.39], [-3.66, 7.33, 16.98], [-1.83, 9.16, 16.98], [-1.86, 9.16, 19.55], [-3.71, 7.37, 19.64], [-3.56, 7.32, 22.35], [-1.89, 9.21, 22.05], [-3.67, 7.32, 6.72], [-1.83, 12.82, 6.54], [-1.83, 12.82, 9.15], [-3.66, 14.65, 9.23], [-3.66, 10.99, 11.8], [-1.83, 12.82, 11.8], [-1.83, 12.82, 14.39], [-0.0, 10.99, 14.39], [-3.66, 10.99, 16.98], [-1.83, 12.82, 16.98], [-5.47, 5.51, 19.62], [-3.71, 10.97, 19.58], [-3.64, 11.09, 22.11], [-5.42, 5.48, 22.17], [-3.67, 10.99, 6.72], [-5.5, 9.15, 6.54], [-5.49, 9.16, 9.15], [-0.0, 3.66, 9.23], [0.0, 0.0, 11.8], [-5.49, 9.16, 11.8], [-5.49, 9.16, 14.39], [-3.66, 7.33, 14.39], [0.0, 0.0, 16.98], [-5.49, 9.16, 16.98], [-5.51, 9.16, 19.4], [-7.27, 7.36, 19.64], [-3.68, 14.57, 22.26], [-5.64, 9.33, 23.19], [3.66, 7.32, 6.72], [1.83, 5.49, 6.54], [1.83, 5.49, 9.15], [-0.0, 7.32, 9.23], [0.0, 3.66, 11.8], [1.83, 5.49, 11.8], [1.83, 5.49, 14.39], [-3.66, 10.99, 14.39], [0.0, 3.66, 16.98], [1.83, 5.49, 16.98], [1.82, 5.49, 19.57], [0.03, 3.61, 19.67], [-0.12, 3.69, 22.39], [1.82, 5.49, 22.06], [-0.0, 3.66, 6.72], [1.83, 9.15, 6.54], [1.83, 9.16, 9.15], [-0.0, 10.99, 9.23], [0.0, 7.33, 11.8], [1.83, 9.16, 11.8], [1.83, 9.16, 14.39], [-3.66, 14.65, 14.39], [0.0, 7.33, 16.98], [1.83, 9.16, 16.98], [-1.8, 1.82, 19.62], [-0.01, 7.33, 19.51], [-0.02, 7.36, 21.99], [1.8, 9.1, 22.2], [-0.65, 2.67, 46.69], [-6.05, 9.81, 47.22], [-0.4, 5.84, 45.41], [-1.33, 4.03, 45.41], [-0.77, 2.91, 43.71], [1.25, 2.53, 43.72], [-5.53, 8.77, 42.04], [-1.32, 4.0, 42.04], [-0.77, 2.91, 40.36], [1.25, 2.53, 40.36], [-5.53, 8.77, 38.67], [-1.32, 4.0, 38.67], [-0.77, 2.91, 36.98], [1.25, 2.53, 36.98], [-0.41, 5.84, 35.3], [-1.32, 4.0, 35.3], [-0.77, 2.91, 33.61], [1.25, 2.53, 33.61], [-5.53, 8.77, 31.93], [-1.32, 4.0, 31.93], [-0.77, 2.91, 30.24], [1.25, 2.53, 30.24], [-5.54, 8.76, 28.52], [-1.3, 3.99, 28.56], [-0.74, 2.91, 26.89], [-6.06, 9.85, 26.79], [-5.49, 8.75, 25.08], [-1.26, 3.97, 25.12], [-2.85, 7.07, 46.69], [-0.92, 6.88, 47.22], [-2.6, 10.23, 45.41], [-3.53, 8.42, 45.41], [-2.97, 7.3, 43.71], [-0.95, 6.93, 43.72], [-0.41, 5.84, 42.04], [-3.51, 8.39, 42.04], [-2.97, 7.31, 40.36], [-0.95, 6.93, 40.36], [-0.41, 5.84, 38.67], [-3.51, 8.39, 38.67], [-2.97, 7.31, 36.98], [-0.95, 6.93, 36.98], [-2.6, 10.24, 35.3], [-3.51, 8.39, 35.3], [-2.97, 7.31, 33.61], [-0.95, 6.93, 33.61], [-0.41, 5.84, 31.93], [-3.51, 8.39, 31.93], [-2.97, 7.31, 30.24], [-0.95, 6.93, 30.24], [-0.4, 5.83, 28.58], [-3.52, 8.39, 28.56], [-2.98, 7.31, 26.89], [-0.98, 6.98, 26.91], [-0.28, 5.63, 25.65], [-3.48, 8.28, 25.11], [-5.04, 11.46, 46.69], [-3.12, 11.27, 47.22], [2.53, 7.3, 45.41], [1.6, 5.49, 45.41], [2.16, 4.37, 43.71], [-3.14, 11.32, 43.72], [-2.6, 10.24, 42.04], [1.62, 5.46, 42.04], [2.16, 4.38, 40.36], [-3.15, 11.32, 40.36], [-2.6, 10.24, 38.67], [1.62, 5.46, 38.67], [2.16, 4.38, 36.98], [-3.15, 11.32, 36.98], [2.53, 7.31, 35.3], [1.62, 5.46, 35.3], [2.16, 4.38, 33.61], [-3.15, 11.32, 33.61], [-2.6, 10.24, 31.93], [1.62, 5.46, 31.93], [2.16, 4.38, 30.24], [-3.15, 11.32, 30.24], [-2.6, 10.23, 28.57], [1.62, 5.45, 28.58], [2.15, 4.35, 26.92], [-3.16, 11.33, 26.86], [-2.48, 9.96, 25.55], [1.62, 5.43, 25.19], [0.08, 8.53, 46.69], [2.01, 8.34, 47.22], [-3.33, 4.37, 45.41], [-0.6, 9.89, 45.41], [-0.04, 8.77, 43.71], [1.99, 8.39, 43.72], [2.53, 7.31, 42.04], [-0.58, 9.86, 42.04], [-0.04, 8.77, 40.36], [1.98, 8.39, 40.36], [2.53, 7.31, 38.67], [-0.58, 9.86, 38.67], [-0.04, 8.77, 36.98], [1.98, 8.39, 36.98], [-3.34, 4.38, 35.3], [-0.58, 9.86, 35.3], [-0.04, 8.77, 33.61], [1.98, 8.39, 33.61], [2.53, 7.31, 31.93], [-0.58, 9.86, 31.93], [-0.04, 8.77, 30.24], [1.98, 8.39, 30.24], [2.53, 7.3, 28.58], [-0.59, 9.87, 28.58], [-0.04, 8.78, 26.91], [1.96, 8.45, 26.91], [2.62, 7.1, 25.61], [-0.54, 9.8, 25.1], [-2.11, 12.93, 46.69], [-3.85, 5.41, 47.22], [-5.53, 8.77, 45.41], [-6.46, 6.96, 45.41], [-2.23, 13.16, 43.71], [-3.88, 5.46, 43.72], [-3.34, 4.38, 42.04], [-6.44, 6.93, 42.04], [-2.24, 13.17, 40.36], [-3.88, 5.46, 40.36], [-3.34, 4.38, 38.67], [-6.44, 6.93, 38.67], [-2.24, 13.17, 36.98], [-3.88, 5.46, 36.98], [-5.53, 8.77, 35.3], [-6.44, 6.93, 35.3], [-2.24, 13.17, 33.61], [-3.88, 5.46, 33.61], [-3.34, 4.38, 31.93], [-6.44, 6.93, 31.93], [-2.24, 13.17, 30.24], [-3.88, 5.46, 30.24], [-3.33, 4.37, 28.57], [-6.44, 6.92, 28.55], [-2.25, 13.16, 26.84], [-3.89, 5.5, 26.87], [-3.2, 4.14, 25.59], [-6.47, 6.92, 25.13]], "relaxed_positions_A": [[-0.0, 7.32, 6.72], [-1.83, 5.49, 6.54], [-1.83, 5.49, 9.15], [-3.66, 7.32, 9.23], [0.0, 10.99, 11.8], [-1.83, 5.49, 11.8], [-1.83, 5.49, 14.39], [0.0, 3.66, 14.39], [0.0, 10.99, 16.98], [-1.83, 5.49, 16.98], [-1.83, 5.5, 19.62], [-3.64, 3.67, 19.52], [-0.0, 10.94, 22.04], [-1.82, 5.53, 22.18], [-0.0, 10.99, 6.72], [-1.83, 9.15, 6.54], [-1.83, 9.16, 9.15], [-3.66, 10.99, 9.23], [-3.66, 7.33, 11.8], [-1.83, 9.16, 11.8], [-1.83, 9.16, 14.39], [0.0, 7.33, 14.39], [-3.66, 7.33, 16.98], [-1.83, 9.16, 16.98], [-1.86, 9.16, 19.56], [-3.71, 7.37, 19.63], [-3.57, 7.32, 22.36], [-1.89, 9.2, 22.05], [-3.67, 7.32, 6.72], [-1.83, 12.82, 6.54], [-1.83, 12.82, 9.15], [-3.66, 14.65, 9.23], [-3.66, 10.99, 11.8], [-1.83, 12.82, 11.8], [-1.83, 12.82, 14.39], [0.0, 10.99, 14.39], [-3.66, 10.99, 16.98], [-1.83, 12.82, 16.98], [-5.47, 5.5, 19.63], [-3.7, 10.97, 19.57], [-3.66, 11.07, 22.12], [-5.42, 5.48, 22.17], [-3.67, 10.99, 6.72], [-5.5, 9.15, 6.54], [-5.49, 9.16, 9.15], [-0.0, 3.66, 9.23], [0.0, 0.0, 11.8], [-5.49, 9.16, 11.8], [-5.49, 9.16, 14.39], [-3.66, 7.33, 14.39], [0.0, 0.0, 16.98], [-5.49, 9.16, 16.98], [-5.5, 9.15, 19.42], [-7.27, 7.35, 19.63], [-3.68, 14.57, 22.26], [-5.63, 9.33, 23.19], [3.66, 7.32, 6.72], [1.83, 5.49, 6.54], [1.83, 5.49, 9.15], [-0.0, 7.32, 9.23], [0.0, 3.66, 11.8], [1.83, 5.49, 11.8], [1.83, 5.49, 14.39], [-3.66, 10.99, 14.39], [0.0, 3.66, 16.98], [1.83, 5.49, 16.98], [1.82, 5.49, 19.57], [0.03, 3.61, 19.65], [-0.12, 3.69, 22.4], [1.82, 5.49, 22.04], [-0.0, 3.66, 6.72], [1.83, 9.15, 6.54], [1.83, 9.16, 9.15], [-0.0, 10.99, 9.23], [0.0, 7.33, 11.8], [1.83, 9.16, 11.8], [1.83, 9.16, 14.39], [-3.66, 14.65, 14.39], [0.0, 7.33, 16.98], [1.83, 9.16, 16.98], [-1.81, 1.82, 19.63], [-0.01, 7.33, 19.5], [-0.01, 7.35, 22.0], [1.79, 9.1, 22.2], [-0.65, 2.68, 46.71], [-6.05, 9.81, 47.24], [-0.41, 5.84, 45.44], [-1.33, 4.03, 45.43], [-0.77, 2.91, 43.73], [1.25, 2.53, 43.75], [-5.54, 8.78, 42.06], [-1.32, 4.0, 42.06], [-0.77, 2.92, 40.38], [1.25, 2.54, 40.38], [-5.54, 8.78, 38.69], [-1.32, 4.0, 38.69], [-0.77, 2.92, 37.01], [1.25, 2.54, 37.01], [-0.41, 5.85, 35.32], [-1.32, 4.0, 35.32], [-0.77, 2.92, 33.64], [1.25, 2.54, 33.64], [-5.54, 8.78, 31.95], [-1.32, 4.0, 31.95], [-0.77, 2.92, 30.27], [1.25, 2.54, 30.27], [-5.54, 8.77, 28.55], [-1.31, 4.0, 28.58], [-0.74, 2.91, 26.92], [-6.06, 9.85, 26.81], [-5.49, 8.74, 25.12], [-1.26, 3.97, 25.15], [-2.85, 7.07, 46.71], [-0.92, 6.88, 47.24], [-2.6, 10.24, 45.44], [-3.53, 8.43, 45.43], [-2.97, 7.31, 43.73], [-0.95, 6.93, 43.75], [-0.41, 5.85, 42.06], [-3.51, 8.4, 42.06], [-2.97, 7.31, 40.38], [-0.95, 6.93, 40.38], [-0.41, 5.85, 38.69], [-3.51, 8.4, 38.69], [-2.97, 7.31, 37.01], [-0.95, 6.93, 37.01], [-2.6, 10.24, 35.32], [-3.51, 8.4, 35.32], [-2.97, 7.31, 33.64], [-0.95, 6.93, 33.64], [-0.41, 5.85, 31.95], [-3.51, 8.4, 31.95], [-2.97, 7.31, 30.27], [-0.95, 6.93, 30.27], [-0.4, 5.83, 28.6], [-3.53, 8.4, 28.58], [-2.98, 7.32, 26.92], [-0.98, 6.99, 26.93], [-0.27, 5.62, 25.69], [-3.48, 8.28, 25.12], [-5.05, 11.47, 46.71], [-3.12, 11.28, 47.24], [2.52, 7.31, 45.44], [1.6, 5.5, 45.43], [2.16, 4.38, 43.73], [-3.14, 11.33, 43.75], [-2.6, 10.24, 42.06], [1.61, 5.47, 42.06], [2.16, 4.38, 40.38], [-3.15, 11.33, 40.38], [-2.6, 10.24, 38.69], [1.61, 5.47, 38.69], [2.16, 4.38, 37.01], [-3.15, 11.33, 37.01], [2.52, 7.31, 35.32], [1.61, 5.47, 35.32], [2.16, 4.38, 33.64], [-3.15, 11.33, 33.64], [-2.6, 10.24, 31.95], [1.61, 5.47, 31.95], [2.16, 4.38, 30.27], [-3.15, 11.33, 30.27], [-2.6, 10.23, 28.6], [1.62, 5.46, 28.59], [2.16, 4.34, 26.95], [-3.16, 11.33, 26.89], [-2.48, 9.96, 25.58], [1.64, 5.42, 25.22], [0.08, 8.54, 46.71], [2.01, 8.35, 47.24], [-3.34, 4.38, 45.44], [-0.6, 9.89, 45.43], [-0.04, 8.77, 43.73], [1.98, 8.4, 43.75], [2.52, 7.31, 42.06], [-0.58, 9.86, 42.06], [-0.04, 8.78, 40.38], [1.98, 8.4, 40.38], [2.52, 7.31, 38.69], [-0.58, 9.86, 38.69], [-0.04, 8.78, 37.01], [1.98, 8.4, 37.01], [-3.34, 4.38, 35.32], [-0.58, 9.86, 35.32], [-0.04, 8.78, 33.64], [1.98, 8.4, 33.64], [2.52, 7.31, 31.95], [-0.58, 9.86, 31.95], [-0.04, 8.78, 30.27], [1.98, 8.4, 30.27], [2.53, 7.29, 28.6], [-0.59, 9.87, 28.59], [-0.04, 8.78, 26.94], [1.96, 8.46, 26.93], [2.62, 7.1, 25.67], [-0.53, 9.81, 25.12], [-2.12, 12.93, 46.71], [-3.85, 5.42, 47.24], [-5.53, 8.77, 45.44], [-6.46, 6.96, 45.43], [-2.23, 13.17, 43.73], [-3.88, 5.46, 43.75], [-3.34, 4.38, 42.06], [-6.45, 6.93, 42.06], [-2.24, 13.17, 40.38], [-3.88, 5.47, 40.38], [-3.34, 4.38, 38.69], [-6.45, 6.93, 38.69], [-2.24, 13.17, 37.01], [-3.88, 5.47, 37.01], [-5.54, 8.78, 35.32], [-6.45, 6.93, 35.32], [-2.24, 13.17, 33.64], [-3.88, 5.47, 33.64], [-3.34, 4.38, 31.95], [-6.45, 6.93, 31.95], [-2.24, 13.17, 30.27], [-3.88, 5.47, 30.27], [-3.33, 4.37, 28.59], [-6.44, 6.92, 28.56], [-2.25, 13.16, 26.86], [-3.9, 5.51, 26.89], [-3.2, 4.14, 25.62], [-6.48, 6.92, 25.12]], "largest_force_eV_per_A": 0.06}, "run_times": ["structure search with the learned potential PET-MAD and D3 (224 atoms): 334 s on 16 vCPUs (Intel Xeon).", "r²SCAN+rVV10 potentials and edges of a bulk crystal in our DFT code, 2 runs (2 atoms): 3 to 4 s each on 16 vCPUs (AMD EPYC).", "HSE06 band edges of a bulk crystal in our DFT code, 2 runs (2 atoms): 4 to 8 s each on 16 vCPUs (AMD EPYC, Intel Xeon).", "r²SCAN+rVV10 relaxation of a slab in our DFT code, 3 runs (84 to 224 atoms): 34 to 341 s each on 16 vCPUs (AMD EPYC, Intel Xeon).", "r²SCAN+rVV10 single point of a slab in our DFT code, 3 runs (84 to 224 atoms): 19 to 268 s each on 16 vCPUs (AMD EPYC, Intel Xeon)."]}